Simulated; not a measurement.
{"series": "The size of Ge on a site of N in crystals with a gap, at the charge -1", "what_changes": "the host", "about": "These values are gathered from the members' own records, and the series may have further members that aren't given here. A pair of members is compared in the methods that have both. The methods disagree on it if two put it in opposite orders, each by more than any stated margin, and it's otherwise too close to tell if one is within that margin. Signs are counted likewise. A percentage is null where the mean size is within the margin. Agreement between methods doesn't show that they're right.", "quantities": [{"quantity": "the relaxation volume with the Fermi level tied to the valence band's edge, in Å³", "methods_and_checks": ["Plane-wave PAW DFT, from supercells' stresses, with each method on its own lattice. Against measurements, and as a share of their mean size, HSE06 missed the volumes of 12 dopants in Si, Ge, GaAs and diamond by 20% on average, the pressure shifts of 16 levels in Si, Ge, GaAs and InP by 19%, and the traceless dipoles of 6 defects in Si and diamond by 26%, with every clear sign right. Most of those levels' shifts are largely the band's own. No other host was checked, and so no oxide or nitride."], "members": [{"member": "wurtzite AlN", "HSE06": 20.1, "DD-r²SCAN": 19.9, "r²SCAN": 20.0}, {"member": "wurtzite GaN", "HSE06": 19.6, "DD-r²SCAN": 19.2, "r²SCAN": 19.3}, {"member": "β-Si3N4", "HSE06": 12.4, "DD-r²SCAN": 12.5, "r²SCAN": 12.8}], "agreement": {"margin": 0.7, "all methods": {"on_each_member's_sign": {"agree": 3, "disagree": 0}, "on_each_pair's_order": {"agree": 2, "disagree": 0, "too_close_to_tell": 1}}, "DD-r²SCAN against HSE06": {"on_each_member's_sign": {"agree": 3, "disagree": 0}, "on_each_pair's_order": {"agree": 2, "disagree": 0, "too_close_to_tell": 1}, "mean_difference": -0.167, "mean_absolute_difference_as_percent_of_the_mean_size": 1.3, "mean_absolute_difference_in_changes_between_members_as_percent_of_their_mean_size": 6.5}, "r²SCAN against HSE06": {"on_each_member's_sign": {"agree": 3, "disagree": 0}, "on_each_pair's_order": {"agree": 2, "disagree": 0, "too_close_to_tell": 1}, "mean_difference": 0.0, "mean_absolute_difference_as_percent_of_the_mean_size": 1.5, "mean_absolute_difference_in_changes_between_members_as_percent_of_their_mean_size": 9.1}}}]}